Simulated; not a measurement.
{"material": "P-6m2 MoC(10-10) on Pna2₁ BiInO₃(010)", "family": "metals on semiconductors and insulators", "design": {"substrate": "BiInO3", "film": "MoC", "fit": 1}, "method": "One abrupt interface between two stoichiometric slabs in vacuum, at 0 K, with the film strained to the substrate. Indices are on the axes of each space group's standard setting. Each crystal was relaxed beforehand in r²SCAN+rVV10 in VASP. The learned potential PET-MAD ranked its faces and endings, and with D3 chose the arrangement, and but for magnetic metals and some other magnets set the film's thinning and inner displacements and each slab's far face, which DFT holds as they are. r²SCAN+rVV10 in our DFT code (PAW, 480 eV, dipole correction) relaxed up to 6 Å on each side of the interface, and the same atoms of each slab alone, for up to three pairs of endings. The values are those of the pair with the highest work of separation less the cost of its two cuts, which is the potential's less what the bare slabs gain in DFT. Band edges are those of the unstrained bulk crystals in HSE06, plus any spin–orbit shift, lined up by the atoms' potentials in each slab's middle, and followed to the interface along any field there. The spin–orbit shifts of BiInO₃ are HSE06's own, on that build. They're how far the whole zone's edges move, against the mean potential, when the coupling is turned on.", "check_against_measurements": {"summary": "The barriers were compared with published measurements on 249 pairs, whatever face was measured and with a pair's two barriers related by its measured gap, and were 0.45 eV off for electrons and 0.53 for holes (root mean square), with the largest misses on wide gaps. Their differences between two substrates under one metal beat predicting none, though for electrons only narrowly without the gaps of over 5 eV, but those between two metals on one substrate didn't: they were 0.44 eV off against 0.38, though 70% of those measured at 0.2 eV or more had the right sign. The works were compared with those of 62 pairs, mostly from liquid drops on ceramics or glass and then raised by 28% (the median by which the solid metals' calculated surface energies exceed their liquids' measured surface tensions), and were 0.76 J/m² too high on average, most of all on nitrides, SiC and diamond, and their differences were worse than predicting none (1.04 against 0.54 J/m²). The dipole is unchecked. Where two metals' barriers were calculated to differ by 0.65 eV or more, the measured difference was typically a third of that, so a ranking of metals is the calculation's, and may not hold in real contacts. The 25 electron barriers that were calculated at 0.6 eV or less, with 1.5 eV or more for holes, were 0.5 eV too low on average. About a fifth of the library was added after this comparison: most of its magnets, ordered alloys and semimetals, every crystal of over 24 atoms, and those with Pr, Nd or a noble gas. Eleven electron barriers with those metals, seven of them Cr's, were then 0.77 eV off, or 0.43 without Cr on BN, which was 2.2 eV too low. Three more were stopped unfinished.", "properties": {"electron barrier": {"bar": "missed, with an error in a change of substrate of 0.63 eV, against a bar of 0.40 and 1.31 for predicting no change", "least_change_taken_as_resolved": "0.65 eV"}, "hole barrier": {"bar": "missed, with an error in a change of substrate of 0.80 eV, against a bar of 0.40 and 1.71 for predicting no change", "least_change_taken_as_resolved": "0.8 eV"}}, "failed": {"a barrier's change between two metals on one substrate": "an error of 0.44 eV, against a bar of 0.40 and 0.38 for predicting no change", "work of separation": "an error in a change of 1.04 J/m², against a bar of 0.45 and 0.54 for predicting no change"}}, "known_limit": "Against measurements of liquid metals on crystals with a gap, this method's works of separation did worse than predicting no change. They are those of ideal, clean faces, and can be many times the measured ones, above all on diamond, SiC and nitrides.", "warnings": ["Nothing tests how far the two crystals would react in time, or whether this interface could be grown. Other faces, endings or oxygen contents can give very different values."], "caution": "Some of these results are doubtful; see the notes after them.", "substrate": {"formula": "BiInO3", "space_group": "Pna2_1", "lattice_lengths_A": [5.972, 5.618, 8.322], "face": "(010)", "cells_in_the_ending": 1, "outer_planes_before_relaxing": "O₂, O at 0.5 Å, Bi₂In₂ at 1.1 Å, O₂ at 1.9 Å", "on_the_relaxed_bare_face": "each element's outermost atom lies at a depth of 0.0 Å for O, 0.7 Å for Bi and 1.1 Å for In", "hse06_gap_eV": 3.68, "r2scan_rvv10_gap_without_spin_orbit_coupling_eV": 3.42, "spin_orbit_coupling_included": true, "bare_ionisation_energy_eV": 6.65, "bare_electron_affinity_eV": 2.98}, "film": {"formula": "MoC", "space_group": "P-6m2", "lattice_lengths_A": [2.909, 2.909, 2.82], "face": "(10-10)", "cells_in_the_ending": 1, "outer_planes_before_relaxing": "C, Mo at 0.8 Å, C at 2.5 Å", "on_the_relaxed_bare_face": "each element's outermost atom lies at a depth of 0.0 Å for C and 0.6 Å for Mo", "note": "The lattice lengths are the unstrained crystal's, and the bare levels the strained film's.", "bare_work_function_eV": 5.38}, "fit": "6 cells of MoC(10-10) on 1 of BiInO₃(010), with [1-210] along [100], in 49.7 Å² and 130 atoms; the film is strained by +2.6% and −1.6% in the plane and −0.3% along its normal", "values": {"electron_barrier_eV": 1.48, "hole_barrier_eV": 2.2, "work_of_separation_J_per_m2": 1.96, "shortest_distance_across_A": 1.34, "interface_dipole_eV": 0.92}, "standard_errors": {}, "definitions": {"electron_barrier_eV": "The substrate's conduction edge less the Fermi level.", "hole_barrier_eV": "The Fermi level less the substrate's valence edge.", "work_of_separation_J_per_m2": "The energy to part the interface into two relaxed slabs, with the film still strained.", "shortest_distance_across_A": "The shortest distance between an atom of the substrate and one of the film.", "interface_dipole_eV": "How far joining raises the film's levels against the substrate's, from where a common vacuum level puts them."}, "search": ["the learned potential PET-MAD, with D3's dispersion, relaxed 32 placings, and has a work of separation of 1.86 J/m² for this one", "BiInO₃ ends, before relaxing and in one cell of its face, in O₂, O at 0.5 Å, Bi₂In₂ at 1.1 Å, O₂ at 1.9 Å", "MoC ends, before relaxing and in one cell of its face, in C, Mo at 0.8 Å, C at 2.5 Å"], "other_endings": [], "bonding": "shortest distance across 1.34 Å (C–O, the film's atom first); contacts within 1.17 times their covalent radii and 0.7 Å of both atoms' shortest: C–O 4.0 per nm² at 1.34–1.38 Å, Mo–O 2.0 per nm² at 2.16 Å, C–In 4.0 per nm² at 2.27–2.48 Å, C–Bi 4.0 per nm² at 2.39–2.53 Å", "structure": {"cell_A": [[5.972, 0.0, 0.0], [0.0, 8.322, 0.0], [0.0, 0.0, 44.8]], "symbols": "O O O Bi In In Bi O O O O O O Bi In In Bi O O O O O O Bi In In Bi O O O O O O Bi In In Bi O O O O O O Bi In In Bi O O O O O O Bi In In Bi O O O O O O Bi In In Bi O O O Mo C Mo C Mo C Mo C Mo C Mo C Mo C Mo C Mo C Mo C Mo C Mo C Mo C Mo C Mo C Mo C Mo C Mo C Mo C Mo C Mo C Mo C Mo C Mo C Mo C Mo C Mo C Mo C Mo C Mo C", "substrate_atoms": 70, "positions_from_the_learned_potential_A": [[4.52, 7.03, 7.05], [4.24, 1.94, 7.19], [5.77, 4.33, 7.57], [3.59, 3.95, 7.75], [0.15, 6.37, 8.11], [0.11, 2.24, 8.16], [3.06, 8.3, 7.72], [0.47, 0.25, 8.74], [2.16, 6.23, 8.7], [1.92, 2.89, 8.97], [4.62, 3.12, 9.64], [5.12, 6.32, 10.02], [3.4, 0.26, 9.89], [5.68, 0.03, 10.79], [2.98, 2.26, 10.71], [3.04, 6.46, 10.65], [0.4, 4.25, 10.77], [2.68, 4.47, 11.4], [0.99, 2.2, 11.61], [1.3, 7.11, 11.81], [4.21, 7.12, 12.43], [3.97, 2.22, 12.62], [5.69, 4.45, 12.88], [3.34, 4.17, 13.51], [0.0, 6.47, 13.52], [5.97, 2.31, 13.52], [2.64, 0.01, 13.53], [0.28, 0.29, 14.16], [2.01, 6.38, 14.42], [1.76, 2.96, 14.61], [4.74, 2.96, 15.24], [4.99, 6.38, 15.43], [3.26, 0.29, 15.69], [5.62, 0.01, 16.32], [2.98, 2.31, 16.33], [2.99, 6.47, 16.33], [0.35, 4.17, 16.34], [2.71, 4.45, 16.97], [0.98, 2.22, 17.23], [1.23, 7.12, 17.42], [4.21, 7.12, 18.05], [3.97, 2.22, 18.24], [5.69, 4.45, 18.5], [3.34, 4.17, 19.13], [0.0, 6.47, 19.14], [5.97, 2.31, 19.14], [2.64, 0.01, 19.15], [0.28, 0.29, 19.78], [2.01, 6.38, 20.04], [1.76, 2.96, 20.23], [4.79, 2.93, 20.87], [4.98, 6.39, 21.03], [3.27, 0.29, 21.35], [5.68, 8.24, 22.0], [3.0, 2.31, 21.9], [2.99, 6.48, 21.99], [0.35, 4.19, 21.95], [2.77, 4.43, 22.44], [1.04, 2.36, 22.97], [1.18, 6.87, 23.16], [4.37, 7.25, 23.57], [4.02, 2.01, 23.89], [5.34, 4.42, 24.08], [3.07, 3.95, 24.75], [5.86, 6.37, 24.83], [5.93, 2.48, 24.86], [2.85, 0.24, 24.79], [5.92, 0.33, 25.65], [3.36, 6.22, 25.74], [1.88, 2.12, 25.6], [4.76, 4.76, 37.75], [3.26, 6.14, 37.07], [3.27, 4.76, 35.34], [1.77, 6.14, 34.51], [4.76, 4.76, 32.83], [3.27, 6.14, 32.0], [3.26, 4.76, 30.33], [1.78, 6.13, 29.51], [1.73, 4.74, 27.84], [3.26, 6.14, 27.07], [1.77, 4.76, 37.75], [0.28, 6.14, 37.07], [0.28, 4.76, 35.34], [4.76, 6.14, 34.51], [1.77, 4.76, 32.83], [0.28, 6.14, 32.0], [0.28, 4.75, 30.34], [4.75, 6.15, 29.54], [4.78, 4.75, 27.89], [0.28, 6.15, 27.05], [4.76, 7.53, 37.75], [3.26, 0.59, 37.07], [3.27, 7.53, 35.34], [1.77, 0.59, 34.51], [4.76, 7.53, 32.83], [3.27, 0.59, 32.0], [3.26, 7.53, 30.33], [1.76, 0.61, 29.46], [1.77, 7.53, 27.86], [3.31, 0.52, 27.09], [1.77, 7.53, 37.75], [0.28, 0.59, 37.07], [0.28, 7.53, 35.34], [4.76, 0.59, 34.51], [1.77, 7.53, 32.83], [0.28, 0.59, 32.0], [0.28, 7.53, 30.33], [4.76, 0.6, 29.5], [4.76, 7.53, 27.88], [0.23, 0.52, 26.97], [4.76, 1.98, 37.75], [3.26, 3.37, 37.07], [3.27, 1.98, 35.34], [1.77, 3.37, 34.51], [4.76, 1.98, 32.83], [3.27, 3.37, 32.0], [3.25, 1.98, 30.32], [1.76, 3.35, 29.48], [1.8, 1.99, 27.72], [3.33, 3.46, 27.14], [1.77, 1.98, 37.75], [0.28, 3.37, 37.07], [0.28, 1.98, 35.34], [4.76, 3.37, 34.51], [1.77, 1.98, 32.83], [0.28, 3.37, 32.0], [0.29, 1.98, 30.31], [4.76, 3.35, 29.53], [4.74, 2.01, 27.83], [0.2, 3.37, 27.09]], "relaxed_positions_A": [[4.52, 7.03, 7.05], [4.24, 1.94, 7.19], [5.77, 4.33, 7.57], [3.59, 3.95, 7.75], [0.15, 6.37, 8.11], [0.11, 2.24, 8.16], [3.06, 8.3, 7.72], [0.47, 0.25, 8.74], [2.16, 6.23, 8.7], [1.92, 2.89, 8.97], [4.62, 3.12, 9.64], [5.12, 6.32, 10.02], [3.4, 0.26, 9.89], [5.68, 0.03, 10.79], [2.98, 2.26, 10.71], [3.04, 6.46, 10.65], [0.4, 4.25, 10.77], [2.68, 4.47, 11.4], [0.99, 2.2, 11.61], [1.3, 7.11, 11.81], [4.21, 7.12, 12.43], [3.97, 2.22, 12.62], [5.69, 4.45, 12.88], [3.34, 4.17, 13.51], [0.0, 6.47, 13.52], [5.97, 2.31, 13.52], [2.64, 0.01, 13.53], [0.28, 0.29, 14.16], [2.01, 6.38, 14.42], [1.76, 2.96, 14.61], [4.74, 2.96, 15.24], [4.99, 6.38, 15.43], [3.26, 0.29, 15.69], [5.62, 0.01, 16.32], [2.98, 2.31, 16.33], [2.99, 6.47, 16.33], [0.35, 4.17, 16.34], [2.71, 4.45, 16.97], [0.98, 2.22, 17.23], [1.23, 7.12, 17.42], [4.21, 7.12, 18.05], [3.97, 2.22, 18.24], [5.69, 4.45, 18.5], [3.34, 4.17, 19.13], [0.0, 6.47, 19.14], [5.97, 2.31, 19.14], [2.64, 0.01, 19.15], [0.28, 0.29, 19.78], [2.01, 6.38, 20.04], [1.76, 2.96, 20.23], [4.8, 2.93, 20.86], [5.0, 6.39, 21.04], [3.29, 0.28, 21.35], [5.7, 8.23, 22.0], [3.03, 2.31, 21.9], [3.01, 6.47, 21.99], [0.39, 4.18, 21.92], [2.79, 4.42, 22.38], [1.06, 2.35, 22.94], [1.19, 6.83, 23.15], [4.39, 7.25, 23.59], [4.04, 2.02, 23.92], [5.31, 4.42, 24.12], [3.09, 3.96, 24.74], [5.88, 6.37, 24.84], [5.98, 2.49, 24.84], [2.86, 0.28, 24.79], [5.96, 0.36, 25.69], [3.29, 6.23, 25.8], [1.91, 2.13, 25.6], [4.75, 4.77, 37.74], [3.25, 6.15, 37.06], [3.26, 4.77, 35.33], [1.76, 6.15, 34.49], [4.75, 4.77, 32.82], [3.26, 6.15, 31.99], [3.25, 4.77, 30.32], [1.76, 6.15, 29.5], [1.73, 4.76, 27.85], [3.26, 6.16, 27.14], [1.76, 4.77, 37.74], [0.27, 6.15, 37.06], [0.27, 4.77, 35.33], [4.75, 6.15, 34.49], [1.76, 4.77, 32.82], [0.27, 6.15, 31.99], [0.28, 4.77, 30.33], [4.75, 6.16, 29.51], [4.76, 4.76, 27.88], [0.28, 6.16, 27.07], [4.75, 7.54, 37.74], [3.25, 0.6, 37.06], [3.26, 7.55, 35.33], [1.76, 0.61, 34.49], [4.75, 7.54, 32.82], [3.26, 0.6, 31.99], [3.25, 7.54, 30.31], [1.76, 0.62, 29.46], [1.77, 7.54, 27.84], [3.3, 0.54, 27.12], [1.76, 7.54, 37.74], [0.27, 0.6, 37.06], [0.27, 7.55, 35.33], [4.75, 0.61, 34.49], [1.76, 7.54, 32.82], [0.27, 0.6, 31.99], [0.28, 7.54, 30.32], [4.76, 0.61, 29.49], [4.76, 7.54, 27.87], [0.24, 0.55, 27.03], [4.75, 2.0, 37.74], [3.25, 3.38, 37.06], [3.26, 2.0, 35.33], [1.76, 3.38, 34.49], [4.75, 2.0, 32.82], [3.26, 3.38, 31.99], [3.25, 1.99, 30.31], [1.76, 3.37, 29.48], [1.79, 2.01, 27.75], [3.31, 3.47, 27.22], [1.76, 2.0, 37.74], [0.27, 3.38, 37.06], [0.27, 2.0, 35.33], [4.75, 3.38, 34.49], [1.76, 2.0, 32.82], [0.27, 3.38, 31.99], [0.28, 1.99, 30.31], [4.75, 3.37, 29.51], [4.75, 2.01, 27.84], [0.22, 3.36, 27.15]], "largest_force_eV_per_A": 0.032}, "notes_on_the_results": {"warnings": ["The joined cell has rearranged, moving an atom of O in BiInO₃ by 1.3 Å, and another search could end elsewhere.", "The comparison with measurements had no search of the whole zone, and took every spin–orbit shift from r²SCAN, so it doesn't test how the edges of BiInO₃ are found here."]}, "run_times": ["structure search with the learned potential PET-MAD and D3 (130 atoms): 405 s on 16 vCPUs (AMD EPYC).", "r²SCAN+rVV10 potentials and edges of a bulk crystal in our DFT code (20 atoms): 10 s on 16 vCPUs (AMD EPYC).", "HSE06 band edges of a bulk crystal in our DFT code (20 atoms): 13 s on 60 vCPUs (AMD EPYC).", "r²SCAN+rVV10 relaxation of a slab in our DFT code, 3 runs (60 to 130 atoms): 33 to 325 s each on 16 vCPUs (AMD EPYC).", "r²SCAN+rVV10 single point of a slab in our DFT code, 3 runs (60 to 130 atoms): 19 to 229 s each on 16 vCPUs (AMD EPYC, Intel Xeon).", "HSE06 band edges of BiInO₃, at listed points and over the zone, in our DFT code (20 atoms): 39 s on 16 vCPUs (Intel Xeon).", "HSE06 band edges of BiInO₃ over the zone, without and with spin–orbit coupling, each started from r²SCAN, in our DFT code (20 atoms): 426 s on 16 vCPUs (Intel Xeon)."]}